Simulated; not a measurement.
{"series": "Clusters of 2 atoms on bare monoclinic WO₃(001)", "what_changes": "the metal", "about": "These values are gathered from the members' own records, and the series may have further members that aren't given here. A pair of members is compared in the methods that have both. The methods disagree on it if two put it in opposite orders, each by more than any stated margin, and it's otherwise too close to tell if one is within that margin. Signs are counted likewise. A percentage is null where the mean size is within the margin. Agreement between methods doesn't show that they're right.", "quantities": [{"quantity": "heaped less flat, for the whole cluster (positive if flat is lower), in eV", "methods_and_checks": ["Slab DFT in our DFT code, on the lowest flat and heaped clusters that a search with learned potentials and DFT found. Each semilocal method relaxed those, and any hybrid's or VASP's values are single points. A positive binding is a gain. One that breaks or much stretches a bond of the slab counts as reacted, and is used only where no other was found, or where most clusters react. A cluster is heaped if an atom sits on top of others, or stands over 1.2 Å above one and clearly further from the slab, so an upright one counts. Any other is called flat, and can be tilted, puckered or even three-dimensional. Either may be a saddle. This method missed our own marks against measurements. In r²SCAN+rVV10, dimers' binding on metals had a median error of 47% (0.09 eV; always guessing the measured median gives 34%), too strong in 6 of 14, with the right sign in 10 of 11 changes over 0.1 eV. Lone atoms' binding, nearly all on metals, had a median error of 26% (0.53 eV; always guessing the measured median gives 15%), too strong in 21 of 26, with the right sign in 48 of 62 changes over 0.1 eV. Whether the flat cluster of six is the lower gave the observed wetting in 50 of 59 pairs, and wrongly said 'wets' in 9 and 'does not wet' in 0, while guessing that metals alone are wetted gets 50. No nitride, silica or passivated face was among these. The search can miss a form's lowest cluster, and the slab, its mesh or a sheet's cell can be too small. A search of twice the effort from another seed, on 25 random pairs whose surface mostly stays intact, ended over 0.1 eV lower for 8 of 129 structures and as much higher for 1 (by at most 1.2 eV, or 11% of that one's binding against free atoms). It found 6 forms that the first hadn't, and missed 3. With a denser mesh (and a metal one layer thicker) or a wider sheet, the binding per atom of 12 clusters of four against free atoms moved by at most 0.09 eV (2%). Heaped less flat moved by at most 0.11 eV (10% of its mean size), but for one case whose new search missed the lowest heap, by 2.0 eV."], "members": [{"member": "Co", "note": "Its heaped form reaches 1.6 Å deeper than the flat one, into the surface or a hollow of it, and so isn't a mound on top. Its own record lists doubts.", "r²SCAN+rVV10": 0.15, "PBEsol": -0.21, "rev-vdW-DF2": -0.12, "HSE06+D3(BJ)": -0.25}, {"member": "Ir", "note": "Its own record lists doubts.", "r²SCAN+rVV10": 0.5, "PBEsol": 0.65, "rev-vdW-DF2": 0.53, "HSE06+D3(BJ)": 0.38}, {"member": "Mo", "note": "Its own record lists doubts.", "r²SCAN+rVV10": 0.5, "PBEsol": 0.72, "rev-vdW-DF2": 0.72, "HSE06+D3(BJ)": 0.07}, {"member": "Rh", "note": "Its own record lists doubts.", "r²SCAN+rVV10": 0.49, "PBEsol": -0.19, "HSE06+D3(BJ)": 0.26}, {"member": "Ru", "note": "Its own record lists doubts.", "r²SCAN+rVV10": 0.74, "PBEsol": 1.14, "rev-vdW-DF2": 0.98, "HSE06+D3(BJ)": 0.56}, {"member": "W", "note": "Its heaped form reaches 1.7 Å deeper than the flat one, into the surface or a hollow of it, and so isn't a mound on top. A reacted structure lies 1.0 eV lower in r²SCAN+rVV10. Its own record lists doubts.", "r²SCAN+rVV10": -0.02, "PBEsol": 0.16, "rev-vdW-DF2": 0.06, "HSE06+D3(BJ)": -0.06}], "agreement": {"margin": 0.05, "all methods": {"on_each_member's_sign": {"agree": 3, "disagree": 3}, "on_each_pair's_order": {"agree": 9, "disagree": 4, "too_close_to_tell": 2}}, "PBEsol against r²SCAN+rVV10": {"on_each_member's_sign": {"agree": 3, "disagree": 2, "too_close_to_tell": 1}, "on_each_pair's_order": {"agree": 9, "disagree": 2, "too_close_to_tell": 4}, "mean_difference": -0.015, "mean_absolute_difference_as_percent_of_the_mean_size": 82.9, "mean_absolute_difference_in_changes_between_members_as_percent_of_their_mean_size": 147.5}, "HSE06+D3(BJ) against r²SCAN+rVV10": {"on_each_member's_sign": {"agree": 4, "disagree": 1, "too_close_to_tell": 1}, "on_each_pair's_order": {"agree": 11, "disagree": 1, "too_close_to_tell": 3}, "mean_difference": -0.233, "mean_absolute_difference_as_percent_of_the_mean_size": 58.3, "mean_absolute_difference_in_changes_between_members_as_percent_of_their_mean_size": 58.4}, "rev-vdW-DF2 against r²SCAN+rVV10": {"on_each_member's_sign": {"agree": 3, "disagree": 1, "too_close_to_tell": 1}, "on_each_pair's_order": {"agree": 8, "disagree": 1, "too_close_to_tell": 1}, "mean_difference": 0.06, "mean_absolute_difference_as_percent_of_the_mean_size": 44.0, "mean_absolute_difference_in_changes_between_members_as_percent_of_their_mean_size": 64.7}}}, {"quantity": "binding per atom, against lone adatoms, in eV", "methods_and_checks": ["Slab DFT in our DFT code, on the lowest flat and heaped clusters that a search with learned potentials and DFT found. Each semilocal method relaxed those, and any hybrid's or VASP's values are single points. A positive binding is a gain. One that breaks or much stretches a bond of the slab counts as reacted, and is used only where no other was found, or where most clusters react. A cluster is heaped if an atom sits on top of others, or stands over 1.2 Å above one and clearly further from the slab, so an upright one counts. Any other is called flat, and can be tilted, puckered or even three-dimensional. Either may be a saddle. This method missed our own marks against measurements. In r²SCAN+rVV10, dimers' binding on metals had a median error of 47% (0.09 eV; always guessing the measured median gives 34%), too strong in 6 of 14, with the right sign in 10 of 11 changes over 0.1 eV. Lone atoms' binding, nearly all on metals, had a median error of 26% (0.53 eV; always guessing the measured median gives 15%), too strong in 21 of 26, with the right sign in 48 of 62 changes over 0.1 eV. Whether the flat cluster of six is the lower gave the observed wetting in 50 of 59 pairs, and wrongly said 'wets' in 9 and 'does not wet' in 0, while guessing that metals alone are wetted gets 50. No nitride, silica or passivated face was among these. The search can miss a form's lowest cluster, and the slab, its mesh or a sheet's cell can be too small. A search of twice the effort from another seed, on 25 random pairs whose surface mostly stays intact, ended over 0.1 eV lower for 8 of 129 structures and as much higher for 1 (by at most 1.2 eV, or 11% of that one's binding against free atoms). It found 6 forms that the first hadn't, and missed 3. With a denser mesh (and a metal one layer thicker) or a wider sheet, the binding per atom of 12 clusters of four against free atoms moved by at most 0.09 eV (2%). Heaped less flat moved by at most 0.11 eV (10% of its mean size), but for one case whose new search missed the lowest heap, by 2.0 eV."], "members": [{"member": "Co", "note": "Its heaped form reaches 1.6 Å deeper than the flat one, into the surface or a hollow of it, and so isn't a mound on top. Its own record lists doubts.", "r²SCAN+rVV10": -0.48, "PBEsol": -0.06, "rev-vdW-DF2": -0.01, "HSE06+D3(BJ)": -0.77}, {"member": "Cu", "note": "Its own record lists doubts.", "r²SCAN+rVV10": -0.38, "PBEsol": -0.42, "rev-vdW-DF2": -0.46, "HSE06+D3(BJ)": -0.37}, {"member": "Ir", "note": "Its own record lists doubts.", "r²SCAN+rVV10": 0.34, "PBEsol": 0.32, "rev-vdW-DF2": 0.35, "HSE06+D3(BJ)": 0.35}, {"member": "Mo", "note": "Its own record lists doubts.", "r²SCAN+rVV10": -0.43, "PBEsol": -0.55, "rev-vdW-DF2": -0.27, "HSE06+D3(BJ)": -0.35}, {"member": "Rh", "note": "Its own record lists doubts.", "r²SCAN+rVV10": -0.17, "PBEsol": 0.04, "rev-vdW-DF2": 0.08, "HSE06+D3(BJ)": -0.21}, {"member": "Ru", "note": "Its own record lists doubts.", "r²SCAN+rVV10": 0.34, "PBEsol": 0.61, "rev-vdW-DF2": 0.75, "HSE06+D3(BJ)": 0.11}, {"member": "W", "note": "Its heaped form reaches 1.7 Å deeper than the flat one, into the surface or a hollow of it, and so isn't a mound on top. A reacted structure lies 1.0 eV lower in r²SCAN+rVV10. Its own record lists doubts.", "r²SCAN+rVV10": -0.64, "PBEsol": -0.48, "rev-vdW-DF2": -0.34, "HSE06+D3(BJ)": -0.48}], "agreement": {"margin": 0.04, "all methods": {"on_each_member's_sign": {"agree": 5, "disagree": 1, "too_close_to_tell": 1}, "on_each_pair's_order": {"agree": 14, "disagree": 7}}, "PBEsol against r²SCAN+rVV10": {"on_each_member's_sign": {"agree": 6, "disagree": 0, "too_close_to_tell": 1}, "on_each_pair's_order": {"agree": 17, "disagree": 3, "too_close_to_tell": 1}, "mean_difference": 0.126, "mean_absolute_difference_as_percent_of_the_mean_size": 44.6, "mean_absolute_difference_in_changes_between_members_as_percent_of_their_mean_size": 51.0}, "rev-vdW-DF2 against r²SCAN+rVV10": {"on_each_member's_sign": {"agree": 5, "disagree": 1, "too_close_to_tell": 1}, "on_each_pair's_order": {"agree": 16, "disagree": 4, "too_close_to_tell": 1}, "mean_difference": 0.217, "mean_absolute_difference_as_percent_of_the_mean_size": 60.4, "mean_absolute_difference_in_changes_between_members_as_percent_of_their_mean_size": 53.5}, "HSE06+D3(BJ) against r²SCAN+rVV10": {"on_each_member's_sign": {"agree": 7, "disagree": 0}, "on_each_pair's_order": {"agree": 18, "disagree": 1, "too_close_to_tell": 2}, "mean_difference": -0.0429, "mean_absolute_difference_as_percent_of_the_mean_size": 29.5, "mean_absolute_difference_in_changes_between_members_as_percent_of_their_mean_size": 41.7}}}, {"quantity": "energy per atom over the bulk metal, in eV", "methods_and_checks": ["Slab DFT in our DFT code, on the lowest flat and heaped clusters that a search with learned potentials and DFT found. Each semilocal method relaxed those, and any hybrid's or VASP's values are single points. A positive binding is a gain. One that breaks or much stretches a bond of the slab counts as reacted, and is used only where no other was found, or where most clusters react. A cluster is heaped if an atom sits on top of others, or stands over 1.2 Å above one and clearly further from the slab, so an upright one counts. Any other is called flat, and can be tilted, puckered or even three-dimensional. Either may be a saddle. This method missed our own marks against measurements. In r²SCAN+rVV10, dimers' binding on metals had a median error of 47% (0.09 eV; always guessing the measured median gives 34%), too strong in 6 of 14, with the right sign in 10 of 11 changes over 0.1 eV. Lone atoms' binding, nearly all on metals, had a median error of 26% (0.53 eV; always guessing the measured median gives 15%), too strong in 21 of 26, with the right sign in 48 of 62 changes over 0.1 eV. Whether the flat cluster of six is the lower gave the observed wetting in 50 of 59 pairs, and wrongly said 'wets' in 9 and 'does not wet' in 0, while guessing that metals alone are wetted gets 50. No nitride, silica or passivated face was among these. The search can miss a form's lowest cluster, and the slab, its mesh or a sheet's cell can be too small. A search of twice the effort from another seed, on 25 random pairs whose surface mostly stays intact, ended over 0.1 eV lower for 8 of 129 structures and as much higher for 1 (by at most 1.2 eV, or 11% of that one's binding against free atoms). It found 6 forms that the first hadn't, and missed 3. With a denser mesh (and a metal one layer thicker) or a wider sheet, the binding per atom of 12 clusters of four against free atoms moved by at most 0.09 eV (2%). Heaped less flat moved by at most 0.11 eV (10% of its mean size), but for one case whose new search missed the lowest heap, by 2.0 eV."], "members": [{"member": "Co", "note": "Its heaped form reaches 1.6 Å deeper than the flat one, into the surface or a hollow of it, and so isn't a mound on top. Its own record lists doubts.", "r²SCAN+rVV10": 1.14, "PBEsol": 1.44, "rev-vdW-DF2": 1.47}, {"member": "Cu", "note": "Its own record lists doubts.", "r²SCAN+rVV10": 1.02, "PBEsol": 0.97, "rev-vdW-DF2": 0.92}, {"member": "Ir", "note": "Its own record lists doubts.", "r²SCAN+rVV10": 3.42, "PBEsol": 3.31, "rev-vdW-DF2": 3.32}, {"member": "Mo", "note": "Its own record lists doubts.", "r²SCAN+rVV10": 1.83, "PBEsol": 1.76, "rev-vdW-DF2": 1.78}, {"member": "Rh", "note": "Its own record lists doubts.", "r²SCAN+rVV10": 2.47, "PBEsol": 2.72, "rev-vdW-DF2": 2.65}, {"member": "Ru", "note": "Its own record lists doubts.", "r²SCAN+rVV10": 2.74, "PBEsol": 2.77, "rev-vdW-DF2": 2.81}, {"member": "W", "note": "Its heaped form reaches 1.7 Å deeper than the flat one, into the surface or a hollow of it, and so isn't a mound on top. A reacted structure lies 1.0 eV lower in r²SCAN+rVV10. Its own record lists doubts.", "r²SCAN+rVV10": 2.47, "PBEsol": 2.09, "rev-vdW-DF2": 2.21}], "agreement": {"margin": 0.04, "all methods": {"on_each_member's_sign": {"agree": 7, "disagree": 0}, "on_each_pair's_order": {"agree": 20, "disagree": 0, "too_close_to_tell": 1}}, "PBEsol against r²SCAN+rVV10": {"on_each_member's_sign": {"agree": 7, "disagree": 0}, "on_each_pair's_order": {"agree": 20, "disagree": 0, "too_close_to_tell": 1}, "mean_difference": -0.00429, "mean_absolute_difference_as_percent_of_the_mean_size": 7.9, "mean_absolute_difference_in_changes_between_members_as_percent_of_their_mean_size": 25.9}, "rev-vdW-DF2 against r²SCAN+rVV10": {"on_each_member's_sign": {"agree": 7, "disagree": 0}, "on_each_pair's_order": {"agree": 20, "disagree": 0, "too_close_to_tell": 1}, "mean_difference": 0.01, "mean_absolute_difference_as_percent_of_the_mean_size": 7.2, "mean_absolute_difference_in_changes_between_members_as_percent_of_their_mean_size": 22.6}}}]}